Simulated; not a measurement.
{"material": "Fm-3m SrO(100) on Pca2₁ ZrO₂(100)", "family": "junctions of semiconductors and insulators", "design": {"substrate": "ZrO2 Pca2_1", "film": "SrO", "fit": 1}, "method": "One abrupt interface between two stoichiometric slabs in vacuum, at 0 K, with the film strained to the substrate. Indices are on the axes of each space group's standard setting. Each crystal was relaxed beforehand in r²SCAN+rVV10 in VASP. The learned potential PET-MAD ranked its faces and endings, and with D3 chose the arrangement, and but for magnetic metals and some other magnets set the film's thinning and inner displacements and each slab's far face, which DFT holds as they are. r²SCAN+rVV10 in our DFT code (PAW, 480 eV, dipole correction) relaxed up to 6 Å on each side of the interface, and the same atoms of each slab alone, for up to three pairs of endings. The values are those of the pair with the highest work of separation less the cost of its two cuts, which is the potential's less what the bare slabs gain in DFT. Band edges are those of the unstrained bulk crystals in HSE06, plus any spin–orbit shift from r²SCAN in VASP, lined up by the atoms' potentials in each slab's middle, and followed to the interface along any field there.", "check_against_measurements": {"summary": "The valence offsets were compared with published measurements on 103 pairs, whatever face was measured, and the conduction offsets on 40, many of them derived from measured gaps. They were 0.91 and 0.93 eV off (root mean square). Half of the valence offsets were within 0.38 eV, but 19 missed by over 1 eV, and the worst by 3.9 eV. Sorted afterwards, those with a face that is said to be made neutral by a partly filled plane, or with a warning of a field, did no better than predicting no change, and those with a gap of over 6 eV were about 1.2 eV off. The work and the dipole are unchecked. About a fifth of the library was added after this comparison: most of its magnets, ordered alloys and semimetals, every crystal of over 24 atoms, and those with Pr, Nd or a noble gas.", "properties": {"valence offset": {"bar": "missed, with a mean error in a change of 0.92 eV, against a bar of 0.35 and 1.76 for predicting no change", "least_change_taken_as_resolved": "0.95 eV"}, "conduction offset": {"bar": "missed, with a mean error in a change of 0.70 eV, against a bar of 0.35 and 1.42 for predicting no change", "least_change_taken_as_resolved": "0.95 eV"}}}, "known_limit": "Our DFT code often warns that a k-mesh, which is shifted off Γ, lacks the crystal's symmetry. For 107 bulk crystals with that warning, the HSE06 gaps were within 0.1 eV of VASP's. Its effect on the slabs is untested.", "warnings": ["Nothing tests how far the two crystals would react in time, or whether this interface could be grown. Other faces, endings or oxygen contents can give very different values."], "caution": "Some of these results are doubtful; see the notes after them.", "substrate": {"formula": "ZrO2", "space_group": "Pca2_1", "lattice_lengths_A": [5.272, 5.064, 5.085], "face": "(100)", "cells_in_the_ending": 1, "outer_planes_before_relaxing": "O, O at 0.5 Å, Zr at 1.1 Å, Zr at 1.4 Å (the cut goes through a plane of O₂, and leaves it partly filled, with O)", "on_the_relaxed_bare_face": "each element's outermost atom lies at a depth of 0.0 Å for O and 0.9 Å for Zr", "hse06_gap_eV": 5.5, "r2scan_rvv10_gap_without_spin_orbit_coupling_eV": 4.39, "spin_orbit_coupling_included": true, "bare_ionisation_energy_eV": 8.54, "bare_electron_affinity_eV": 3.04}, "film": {"formula": "SrO", "space_group": "Fm-3m", "lattice_lengths_A": [5.149, 5.149, 5.149], "face": "(100)", "cells_in_the_ending": 1, "outer_planes_before_relaxing": "SrO, SrO at 2.6 Å", "on_the_relaxed_bare_face": "each element's outermost atom lies at a depth of 0.0 Å for Sr and 0.1 Å for O", "note": "The lattice lengths are the unstrained crystal's, and the bare levels the strained film's.", "hse06_gap_eV": 4.77, "r2scan_rvv10_gap_without_spin_orbit_coupling_eV": 3.75, "spin_orbit_coupling_included": true, "bare_ionisation_energy_eV": 4.67, "bare_electron_affinity_eV": -0.1}, "fit": "2 cells of SrO(100) on 1 of ZrO₂(100), with [010] along [010], in 25.8 Å² and 70 atoms; the film is strained by −1.2% and −1.7% in the plane and +1.0% along its normal", "values": {"valence_offset_eV": 0.85, "conduction_offset_eV": 0.13, "work_of_separation_J_per_m2": 1.31, "shortest_distance_across_A": 2.18, "interface_dipole_eV": -3.01, "alignment": "between types I and II, as the two conduction edges are nearly level"}, "standard_errors": {}, "definitions": {"valence_offset_eV": "The film's valence edge less the substrate's.", "conduction_offset_eV": "The film's conduction edge less the substrate's.", "work_of_separation_J_per_m2": "The energy to part the interface into two relaxed slabs, with the film still strained.", "shortest_distance_across_A": "The shortest distance between an atom of the substrate and one of the film.", "interface_dipole_eV": "How far joining raises the film's levels against the substrate's, from where a common vacuum level puts them."}, "search": ["the learned potential PET-MAD, with D3's dispersion, relaxed 32 placings, and has a work of separation of 1.36 J/m² for this one", "ZrO₂ ends, before relaxing and in one cell of its face, in O, O at 0.5 Å, Zr at 1.1 Å, Zr at 1.4 Å (the cut goes through a plane of O₂, and leaves it partly filled, with O)", "SrO ends, before relaxing and in one cell of its face, in SrO, SrO at 2.6 Å"], "other_endings": [], "bonding": "shortest distance across 2.18 Å (O–Zr, the film's atom first); contacts within 1.17 times their covalent radii and 0.7 Å of both atoms' shortest: O–Zr 3.9 per nm² at 2.18 Å, Sr–O 11.6 per nm² at 2.46–2.87 Å", "structure": {"cell_A": [[5.064, 0.0, 0.0], [0.0, 5.085, 0.0], [0.0, 0.0, 50.4]], "symbols": "O O Zr Zr O O O O Zr Zr O O O O Zr Zr O O O O Zr Zr O O O O Zr Zr O O O O Zr Zr O O O O Zr Zr O O Sr O Sr O Sr O Sr O Sr O Sr O Sr O Sr O Sr O Sr O Sr O Sr O Sr O Sr O", "substrate_atoms": 42, "positions_from_the_learned_potential_A": [[0.03, 3.84, 7.37], [2.51, 1.14, 7.55], [1.22, 2.55, 8.32], [3.83, 5.04, 8.47], [2.74, 3.48, 9.17], [0.1, 1.27, 9.43], [0.11, 3.8, 9.96], [2.77, 0.86, 10.29], [3.85, 2.54, 10.91], [1.19, 5.06, 11.2], [2.21, 3.31, 11.8], [4.89, 1.26, 12.21], [4.88, 3.8, 12.53], [2.17, 0.71, 13.01], [1.18, 2.55, 13.54], [3.88, 0.01, 13.87], [2.89, 3.25, 14.4], [0.19, 1.27, 14.93], [0.19, 3.81, 15.11], [2.89, 0.71, 15.64], [3.88, 2.55, 16.18], [1.18, 0.01, 16.5], [2.17, 3.25, 17.04], [4.87, 1.27, 17.57], [4.87, 3.81, 17.75], [2.17, 0.71, 18.28], [1.18, 2.55, 18.81], [3.88, 0.01, 19.14], [2.89, 3.25, 19.67], [0.17, 1.26, 20.15], [0.17, 3.83, 20.54], [2.85, 0.76, 20.91], [3.84, 2.5, 21.44], [1.19, 0.06, 21.84], [2.32, 3.43, 22.37], [0.03, 1.52, 22.72], [0.06, 4.13, 23.54], [2.43, 0.92, 23.6], [1.34, 2.6, 24.13], [3.87, 0.14, 24.73], [2.81, 3.49, 25.14], [0.23, 1.48, 25.38], [3.69, 2.84, 43.03], [3.69, 0.29, 42.96], [3.69, 0.3, 40.46], [3.69, 2.84, 40.46], [3.69, 2.84, 37.86], [3.69, 0.3, 37.86], [3.69, 0.3, 35.26], [3.69, 2.84, 35.26], [3.69, 2.84, 32.66], [3.69, 0.3, 32.66], [3.69, 0.29, 30.1], [3.69, 2.83, 30.09], [3.72, 2.79, 27.31], [3.62, 0.23, 26.91], [1.16, 0.3, 43.03], [1.16, 2.84, 42.96], [1.16, 2.84, 40.46], [1.16, 0.3, 40.46], [1.16, 0.3, 37.86], [1.16, 2.84, 37.86], [1.16, 2.84, 35.26], [1.16, 0.3, 35.26], [1.16, 0.3, 32.66], [1.16, 2.84, 32.66], [1.16, 2.85, 30.06], [1.15, 0.32, 30.06], [1.16, 0.31, 27.39], [1.15, 2.92, 27.73]], "relaxed_positions_A": [[0.03, 3.84, 7.37], [2.51, 1.14, 7.55], [1.22, 2.55, 8.32], [3.83, 5.04, 8.47], [2.74, 3.48, 9.17], [0.1, 1.27, 9.43], [0.11, 3.8, 9.96], [2.77, 0.86, 10.29], [3.85, 2.54, 10.91], [1.19, 5.06, 11.2], [2.21, 3.31, 11.8], [4.89, 1.26, 12.21], [4.88, 3.8, 12.53], [2.17, 0.71, 13.01], [1.18, 2.55, 13.54], [3.88, 0.01, 13.87], [2.89, 3.25, 14.4], [0.19, 1.27, 14.93], [0.19, 3.81, 15.11], [2.89, 0.71, 15.64], [3.88, 2.55, 16.18], [1.18, 0.01, 16.5], [2.17, 3.25, 17.04], [4.87, 1.27, 17.57], [4.87, 3.81, 17.75], [2.17, 0.71, 18.28], [1.18, 2.55, 18.81], [3.88, 0.01, 19.14], [2.89, 3.25, 19.67], [0.18, 1.27, 20.13], [0.17, 3.84, 20.53], [2.86, 0.76, 20.9], [3.85, 2.5, 21.44], [1.2, 0.05, 21.85], [2.32, 3.42, 22.36], [0.04, 1.52, 22.7], [0.07, 4.12, 23.54], [2.45, 0.91, 23.59], [1.34, 2.59, 24.13], [3.87, 0.14, 24.74], [2.84, 3.46, 25.13], [0.26, 1.45, 25.37], [3.68, 2.84, 43.03], [3.68, 0.3, 42.95], [3.68, 0.3, 40.46], [3.68, 2.85, 40.45], [3.68, 2.85, 37.86], [3.68, 0.31, 37.86], [3.68, 0.31, 35.26], [3.68, 2.85, 35.26], [3.68, 2.85, 32.66], [3.68, 0.31, 32.66], [3.68, 0.29, 30.11], [3.68, 2.83, 30.07], [3.71, 2.79, 27.32], [3.61, 0.24, 26.91], [1.15, 0.3, 43.03], [1.15, 2.84, 42.95], [1.15, 2.85, 40.46], [1.15, 0.3, 40.45], [1.15, 0.31, 37.86], [1.15, 2.85, 37.86], [1.15, 2.85, 35.26], [1.15, 0.31, 35.26], [1.15, 0.31, 32.66], [1.15, 2.85, 32.66], [1.15, 2.86, 30.07], [1.15, 0.32, 30.05], [1.16, 0.32, 27.41], [1.14, 2.94, 27.72]], "largest_force_eV_per_A": 0.029}, "notes_on_the_results": {"warnings": ["ZrO₂'s bare levels, and so the dipole, are those of its partly filled plane, and may be far from a real surface's. So may the line-up, where the crystals hardly bond."]}, "run_times": ["structure search with the learned potential PET-MAD and D3 (70 atoms): 133 s on 16 vCPUs (AMD EPYC).", "r²SCAN+rVV10 potentials and edges of a bulk crystal in our DFT code, 2 runs (2 to 12 atoms): 6 to 8 s each on 16 vCPUs (Intel Xeon).", "HSE06 band edges of a bulk crystal in our DFT code, 2 runs (2 to 12 atoms): 6 to 8 s each on 16 vCPUs (AMD EPYC, Intel Xeon).", "r²SCAN+rVV10 relaxation of a slab in our DFT code, 3 runs (28 to 70 atoms): 38 to 135 s each on 16 vCPUs (AMD EPYC, Intel Xeon).", "r²SCAN+rVV10 single point of a slab in our DFT code, 3 runs (28 to 70 atoms): 8 to 40 s each on 16 vCPUs (AMD EPYC, Intel Xeon)."]}